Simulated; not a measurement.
{"material": "P31c Si₃N₄(10-10) on F-43m Li₂AgSb(110)", "family": "junctions of semiconductors and insulators", "design": {"substrate": "Li2AgSb", "film": "Si3N4 P31c", "fit": 1}, "method": "One abrupt interface between two stoichiometric slabs in vacuum, at 0 K, with the film strained to the substrate. Indices are on the axes of each space group's standard setting. Each crystal was relaxed beforehand in r²SCAN+rVV10 in VASP. The learned potential PET-MAD ranked its faces and endings, and with D3 chose the arrangement, and but for magnetic metals and some other magnets set the film's thinning and inner displacements and each slab's far face, which DFT holds as they are. r²SCAN+rVV10 in our DFT code (PAW, 480 eV, dipole correction) relaxed up to 6 Å on each side of the interface, and the same atoms of each slab alone, for up to three pairs of endings. The values are those of the pair with the highest work of separation less the cost of its two cuts, which is the potential's less what the bare slabs gain in DFT. Band edges are those of the unstrained bulk crystals in HSE06, plus any spin–orbit shift from r²SCAN in VASP, lined up by the atoms' potentials in each slab's middle, and followed to the interface along any field there.", "check_against_measurements": {"summary": "The valence offsets were compared with published measurements on 103 pairs, whatever face was measured, and the conduction offsets on 40, many of them derived from measured gaps. They were 0.91 and 0.93 eV off (root mean square). Half of the valence offsets were within 0.38 eV, but 19 missed by over 1 eV, and the worst by 3.9 eV. Sorted afterwards, those with a face that is said to be made neutral by a partly filled plane, or with a warning of a field, did no better than predicting no change, and those with a gap of over 6 eV were about 1.2 eV off. The work and the dipole are unchecked. About a fifth of the library was added after this comparison: most of its magnets, ordered alloys and semimetals, every crystal of over 24 atoms, and those with Pr, Nd or a noble gas.", "properties": {"valence offset": {"bar": "missed, with a mean error in a change of 0.92 eV, against a bar of 0.35 and 1.76 for predicting no change", "least_change_taken_as_resolved": "0.95 eV"}, "conduction offset": {"bar": "missed, with a mean error in a change of 0.70 eV, against a bar of 0.35 and 1.42 for predicting no change", "least_change_taken_as_resolved": "0.95 eV"}}}, "known_limit": "Our DFT code often warns that a k-mesh, which is shifted off Γ, lacks the crystal's symmetry. For 107 bulk crystals with that warning, the HSE06 gaps were within 0.1 eV of VASP's. Its effect on the slabs is untested.", "warnings": ["Only those faces of Si₃N₄ that have small cells were tried, so it may have one of lower energy.", "Nothing tests how far the two crystals would react in time, or whether this interface could be grown. Other faces, endings or oxygen contents can give very different values."], "caution": "Some of these results are doubtful; see the notes after them.", "substrate": {"formula": "Li2AgSb", "space_group": "F-43m", "lattice_lengths_A": [6.583, 6.583, 6.583], "face": "(110)", "cells_in_the_ending": 1, "outer_planes_before_relaxing": "Li₂AgSb, Li₂AgSb at 2.3 Å", "on_the_relaxed_bare_face": "each element's outermost atom lies at a depth of 0.0 Å for Li, 1.4 Å for Sb and 1.9 Å for Ag", "hse06_gap_eV": 0.67, "r2scan_rvv10_gap_without_spin_orbit_coupling_eV": 0.7, "spin_orbit_coupling_included": true, "bare_ionisation_energy_eV": 3.05, "bare_electron_affinity_eV": 2.39}, "film": {"formula": "Si3N4", "space_group": "P31c", "lattice_lengths_A": [7.744, 7.744, 5.614], "face": "(10-10)", "cells_in_the_ending": 1, "outer_planes_before_relaxing": "Si, SiN at 0.7 Å, N₄ at 1.2 Å, Si at 1.7 Å (the cut goes through a plane of Si₂, and leaves it partly filled, with Si)", "on_the_relaxed_bare_face": "each element's outermost atom lies at a depth of 0.0 Å for Si and 0.1 Å for N", "note": "The lattice lengths are the unstrained crystal's, and the bare levels the strained film's.", "hse06_gap_eV": 6.14, "r2scan_rvv10_gap_without_spin_orbit_coupling_eV": 5.31, "spin_orbit_coupling_included": false, "bare_ionisation_energy_eV": 6.87, "bare_electron_affinity_eV": 0.72}, "fit": "2 cells of Si₃N₄(10-10) on 3 of Li₂AgSb(110), with [1-210] along [1-1-2], in 91.9 Å² and 288 atoms; the film is strained by +4.1% and +1.6% in the plane and −1.8% along its normal", "values": {"valence_offset_eV": -2.85, "conduction_offset_eV": 2.63, "work_of_separation_J_per_m2": 1.54, "shortest_distance_across_A": 1.91, "interface_dipole_eV": 0.96, "alignment": "straddling (type I), with the lower conduction edge in Li₂AgSb and the higher valence edge in Li₂AgSb"}, "standard_errors": {}, "definitions": {"valence_offset_eV": "The film's valence edge less the substrate's.", "conduction_offset_eV": "The film's conduction edge less the substrate's.", "work_of_separation_J_per_m2": "The energy to part the interface into two relaxed slabs, with the film still strained.", "shortest_distance_across_A": "The shortest distance between an atom of the substrate and one of the film.", "interface_dipole_eV": "How far joining raises the film's levels against the substrate's, from where a common vacuum level puts them."}, "search": ["the learned potential PET-MAD, with D3's dispersion, relaxed 64 placings of 2 pairs of endings, and has a work of separation of 1.66 J/m² for this one", "Li₂AgSb ends, before relaxing and in one cell of its face, in Li₂AgSb, Li₂AgSb at 2.3 Å", "Si₃N₄ ends, before relaxing and in one cell of its face, in Si, SiN at 0.7 Å, N₄ at 1.2 Å, Si at 1.7 Å (the cut goes through a plane of Si₂, and leaves it partly filled, with Si)"], "other_endings": ["in the same DFT with Si₃N₄ ending in N₂, Si₂N at 0.5 Å, Si at 1.1 Å, Si at 1.7 Å (the cut goes through a plane of N₄, and leaves it partly filled, with N₂), which ranks 0.72 J/m² behind: valence offset −2.95 eV, conduction offset +2.53 eV, dipole +2.93 eV and work of separation 1.37 J/m², with a bare ionisation energy of 8.93 eV for Si₃N₄ and N–Li nearest across (its joined cell's furthest atom, of Sb, moved 1.32 Å; less sure, for states deep in a bare slab's gap, a rearranged joined cell and a rearranged bare slab)"], "bonding": "shortest distance across 1.91 Å (N–Li, the film's atom first); contacts within 1.17 times their covalent radii and 0.7 Å of both atoms' shortest: N–Li 7.6 per nm² at 1.91–2.28 Å, Si–Li 3.3 per nm² at 2.54–2.72 Å, Si–Sb 1.1 per nm² at 2.58 Å, Si–Ag 1.1 per nm² at 2.77 Å", "structure": {"cell_A": [[4.655, 6.583, 0.0], [-9.31, 6.583, 0.0], [0.0, 0.0, 56.0]], "symbols": "Li Li Ag Sb Li Li Ag Sb Li Li Ag Sb Li Li Ag Sb Li Li Ag Sb Li Li Ag Sb Li Li Ag Sb Li Li Ag Sb Li Li Ag Sb Li Li Ag Sb Li Li Ag Sb Li Li Ag Sb Li Li Ag Sb Li Li Ag Sb Li Li Ag Sb Li Li Ag Sb Li Li Ag Sb Li Li Ag Sb Li Li Ag Sb Li Li Ag Sb Li Li Ag Sb Li Li Ag Sb Li Li Ag Sb Li Li Ag Sb Li Li Ag Sb Li Li Ag Sb Li Li Ag Sb Li Li Ag Sb Li Li Ag Sb Li Li Ag Sb Si Si N N N N N Si Si Si Si N N N N N N Si Si Si Si N N N N N Si Si Si Si N N N N N Si Si Si Si N N N N N N Si Si Si Si N N N N N Si Si Si Si N N N N N Si Si Si Si N N N N N N Si Si Si Si N N N N N Si Si Si Si N N N N N Si Si Si Si N N N N N N Si Si Si Si N N N N N Si Si Si Si N N N N N Si Si Si Si N N N N N N Si Si Si Si N N N N N Si Si Si Si N N N N N Si Si Si Si N N N N N N Si Si Si Si N N N N N Si Si", "substrate_atoms": 120, "positions_from_the_learned_potential_A": [[-2.33, 10.11, 6.99], [-4.65, 8.09, 7.23], [-2.33, 6.36, 7.33], [-4.65, 11.52, 6.9], [-4.65, 6.46, 9.35], [-2.33, 11.41, 9.48], [-4.66, 9.95, 9.32], [-2.33, 8.28, 9.32], [-2.33, 9.87, 11.68], [-4.65, 8.23, 11.68], [-2.33, 6.58, 11.68], [-4.65, 11.52, 11.68], [-4.65, 13.17, 14.01], [-2.33, 11.52, 14.01], [-4.65, 9.87, 14.01], [-2.33, 8.23, 14.01], [-2.33, 9.87, 16.34], [-4.65, 8.23, 16.34], [-2.33, 6.58, 16.34], [-4.65, 11.52, 16.34], [-4.65, 6.58, 18.67], [-2.33, 11.52, 18.67], [-4.65, 9.87, 18.67], [-2.33, 8.23, 18.67], [-2.33, 9.87, 20.99], [-4.65, 8.23, 20.99], [-2.33, 6.58, 20.99], [-4.65, 11.52, 20.99], [-4.65, 6.58, 23.32], [-2.33, 11.52, 23.32], [-4.65, 9.87, 23.32], [-2.33, 8.23, 23.32], [-2.35, 10.02, 25.82], [-4.62, 8.0, 25.61], [-2.33, 6.48, 25.44], [-4.66, 11.63, 25.61], [-4.71, 6.6, 28.45], [-2.4, 9.77, 29.9], [-4.66, 9.67, 27.52], [-2.41, 8.06, 27.74], [2.33, 3.53, 6.99], [0.0, 1.51, 7.23], [-6.98, 6.36, 7.33], [0.0, 4.94, 6.9], [-4.65, 13.04, 9.35], [2.33, 4.83, 9.48], [-0.0, 3.37, 9.32], [-6.98, 8.28, 9.32], [-6.98, 9.87, 11.68], [0.0, 1.65, 11.68], [-6.98, 6.58, 11.68], [0.0, 4.94, 11.68], [-0.0, 6.58, 14.01], [2.33, 4.94, 14.01], [0.0, 3.29, 14.01], [-6.98, 8.23, 14.01], [2.33, 3.29, 16.34], [0.0, 1.65, 16.34], [-6.98, 6.58, 16.34], [-0.0, 4.94, 16.34], [0.0, 0.0, 18.67], [2.33, 4.94, 18.67], [0.0, 3.29, 18.67], [-6.98, 8.23, 18.67], [2.33, 3.29, 20.99], [0.0, 1.65, 20.99], [-6.98, 6.58, 20.99], [0.0, 4.94, 20.99], [0.0, 0.0, 23.32], [2.33, 4.94, 23.32], [0.0, 3.29, 23.32], [-6.98, 8.23, 23.32], [2.36, 3.5, 25.89], [-0.1, 1.49, 25.98], [-6.96, 6.57, 25.64], [-0.03, 4.89, 25.61], [-0.2, 0.35, 29.08], [2.07, 6.55, 30.15], [-0.37, 3.37, 28.02], [-7.04, 8.25, 27.96], [-2.33, 3.53, 6.99], [0.0, 8.09, 7.23], [2.33, 6.36, 7.33], [-4.65, 4.94, 6.9], [0.0, 6.46, 9.35], [-2.33, 4.83, 9.48], [-4.66, 3.37, 9.32], [-2.33, 1.7, 9.32], [-2.33, 3.29, 11.68], [0.0, 8.23, 11.68], [2.33, 6.58, 11.68], [-4.65, 4.94, 11.68], [-4.65, 6.58, 14.01], [-2.33, 4.94, 14.01], [0.0, 9.87, 14.01], [2.33, 8.23, 14.01], [-2.33, 3.29, 16.34], [0.0, 8.23, 16.34], [2.33, 6.58, 16.34], [-4.65, 4.94, 16.34], [0.0, 6.58, 18.67], [-2.33, 4.94, 18.67], [-0.0, 9.87, 18.67], [2.33, 8.23, 18.67], [-2.33, 3.29, 20.99], [0.0, 8.23, 20.99], [2.33, 6.58, 20.99], [-4.65, 4.94, 20.99], [0.0, 6.58, 23.32], [-2.33, 4.94, 23.32], [0.0, 9.87, 23.32], [2.33, 8.23, 23.32], [-2.43, 3.2, 25.67], [-0.07, 7.88, 25.86], [2.27, 6.53, 25.6], [-4.66, 4.98, 25.65], [-0.39, 7.31, 29.39], [-2.21, 5.16, 27.72], [-0.11, 9.71, 27.7], [2.13, 8.13, 27.88], [-3.53, 6.34, 49.1], [-6.88, 6.75, 48.5], [-7.01, 8.44, 48.98], [-5.11, 6.41, 48.68], [-8.07, 5.72, 48.85], [2.16, 4.33, 48.68], [-4.4, 9.77, 48.31], [-6.04, 9.65, 48.08], [-3.22, 8.77, 47.58], [-4.99, 6.39, 46.85], [-3.67, 11.25, 47.61], [-2.36, 10.13, 46.93], [-6.64, 6.7, 46.71], [-6.39, 9.39, 46.42], [-3.98, 7.7, 46.41], [0.28, 1.56, 46.41], [-4.82, 11.77, 46.31], [-0.86, 10.1, 46.02], [-7.34, 8.04, 45.91], [-5.58, 10.49, 45.37], [-3.81, 7.99, 44.74], [2.54, 4.69, 44.36], [-4.48, 9.57, 44.38], [-0.96, 10.5, 44.28], [-7.45, 7.99, 44.19], [-4.79, 6.78, 43.89], [-4.43, 5.06, 43.66], [-1.52, 9.18, 43.28], [-6.17, 7.53, 43.09], [-4.43, 10.0, 42.71], [-4.79, 11.72, 42.47], [-2.8, 9.64, 42.17], [-5.61, 8.85, 42.08], [0.17, 1.31, 41.97], [-6.77, 6.34, 41.95], [-8.47, 6.32, 41.59], [-5.55, 5.53, 40.98], [-2.66, 9.62, 40.44], [-5.47, 8.47, 40.39], [-4.7, 6.89, 40.2], [-4.34, 9.74, 39.91], [-4.02, 12.62, 39.88], [-1.69, 10.98, 39.89], [2.65, 4.81, 39.87], [-7.03, 8.53, 39.57], [-3.14, 6.82, 39.38], [-4.99, 11.26, 39.34], [-7.88, 7.18, 38.8], [-6.15, 4.67, 38.19], [0.21, 1.4, 37.83], [-6.82, 6.25, 37.8], [-3.29, 7.21, 37.69], [-5.12, 11.28, 37.6], [-2.46, 10.07, 37.31], [-2.1, 8.35, 37.07], [-3.85, 5.89, 36.69], [-3.85, 10.82, 36.5], [-6.76, 6.71, 36.12], [-7.12, 8.43, 35.88], [-5.12, 6.31, 35.58], [-3.27, 12.11, 35.46], [2.52, 4.63, 35.39], [-4.44, 9.62, 35.41], [-6.13, 9.64, 35.04], [-3.26, 8.82, 34.4], [-4.99, 6.34, 33.86], [-3.15, 11.73, 33.75], [-2.46, 10.11, 33.48], [-6.67, 6.46, 33.36], [-6.3, 9.35, 33.37], [-4.07, 7.72, 33.33], [0.35, 1.71, 33.12], [-4.66, 11.72, 32.84], [-1.28, 9.6, 32.25], [-7.27, 8.0, 32.91], [-5.58, 10.38, 32.15], [-3.8, 7.98, 31.65], [2.54, 4.89, 31.48], [-4.82, 9.28, 31.02], [-5.68, 4.04, 30.91], [-7.41, 8.07, 31.19], [-4.72, 6.8, 30.68], [-4.48, 5.14, 31.22], [-5.96, 8.07, 30.29], [1.12, 3.05, 49.1], [-2.23, 3.46, 48.5], [-2.36, 5.14, 48.98], [-0.46, 3.12, 48.68], [-3.41, 2.43, 48.85], [-2.49, 7.62, 48.68], [0.25, 6.48, 48.31], [-1.39, 6.36, 48.08], [1.43, 5.48, 47.58], [-0.33, 3.1, 46.85], [0.99, 7.96, 47.61], [2.3, 6.84, 46.93], [-1.98, 3.41, 46.71], [-1.73, 6.1, 46.42], [0.67, 4.41, 46.41], [-4.37, 4.85, 46.41], [-0.17, 8.48, 46.31], [3.79, 6.81, 46.02], [-2.68, 4.74, 45.91], [-0.92, 7.2, 45.37], [0.84, 4.7, 44.74], [-2.12, 7.98, 44.36], [0.18, 6.28, 44.38], [3.69, 7.21, 44.28], [-2.79, 4.7, 44.19], [-0.13, 3.49, 43.89], [0.23, 1.77, 43.66], [3.13, 5.89, 43.28], [-1.52, 4.24, 43.09], [0.22, 6.71, 42.71], [-0.13, 8.43, 42.47], [1.86, 6.35, 42.17], [-0.96, 5.56, 42.08], [-4.48, 4.6, 41.97], [-2.11, 3.04, 41.95], [-3.82, 3.03, 41.59], [-0.9, 2.24, 40.98], [2.0, 6.33, 40.44], [-0.82, 5.18, 40.39], [-0.05, 3.59, 40.2], [0.32, 6.45, 39.91], [0.63, 9.33, 39.88], [2.96, 7.69, 39.89], [-2.01, 8.1, 39.87], [-2.37, 5.24, 39.57], [1.51, 3.53, 39.38], [-0.33, 7.97, 39.34], [-3.23, 3.88, 38.8], [-1.5, 1.38, 38.19], [-4.44, 4.69, 37.83], [-2.16, 2.96, 37.8], [1.37, 3.92, 37.69], [-0.47, 7.99, 37.6], [2.2, 6.78, 37.31], [2.55, 5.06, 37.07], [0.81, 2.59, 36.69], [0.81, 7.53, 36.5], [-2.1, 3.42, 36.12], [-2.46, 5.14, 35.88], [-0.47, 3.03, 35.6], [1.38, 8.83, 35.46], [-2.16, 7.91, 35.38], [0.21, 6.34, 35.41], [-1.49, 6.34, 35.02], [1.41, 5.55, 34.42], [-0.35, 3.07, 33.89], [1.5, 8.46, 33.75], [2.2, 6.83, 33.48], [-2.02, 3.18, 33.34], [-1.65, 6.05, 33.34], [0.59, 4.45, 33.39], [-4.29, 5.02, 33.02], [-0.01, 8.46, 32.83], [3.41, 6.29, 32.29], [-2.6, 4.72, 32.8], [-0.91, 7.1, 32.17], [0.85, 4.72, 31.72], [-2.1, 8.17, 31.45], [-0.09, 6.06, 31.01], [-0.92, 0.68, 30.94], [-2.73, 4.79, 31.06], [-0.07, 3.52, 30.89], [0.18, 1.88, 31.34], [-1.23, 4.68, 30.16]], "relaxed_positions_A": [[-2.33, 10.11, 6.99], [-4.65, 8.09, 7.23], [-2.33, 6.36, 7.33], [-4.65, 11.52, 6.9], [-4.65, 6.46, 9.35], [-2.33, 11.41, 9.48], [-4.66, 9.95, 9.32], [-2.33, 8.28, 9.32], [-2.33, 9.87, 11.68], [-4.65, 8.23, 11.68], [-2.33, 6.58, 11.68], [-4.65, 11.52, 11.68], [-4.65, 13.17, 14.01], [-2.33, 11.52, 14.01], [-4.65, 9.87, 14.01], [-2.33, 8.23, 14.01], [-2.33, 9.87, 16.34], [-4.65, 8.23, 16.34], [-2.33, 6.58, 16.34], [-4.65, 11.52, 16.34], [-4.65, 6.58, 18.67], [-2.33, 11.52, 18.67], [-4.65, 9.87, 18.67], [-2.33, 8.23, 18.67], [-2.33, 9.87, 20.99], [-4.65, 8.23, 20.99], [-2.33, 6.58, 20.99], [-4.65, 11.52, 20.99], [-4.65, 6.58, 23.32], [-2.33, 11.52, 23.32], [-4.65, 9.87, 23.32], [-2.33, 8.23, 23.32], [-2.34, 10.0, 25.79], [-4.62, 8.04, 25.6], [-2.33, 6.49, 25.45], [-4.65, 11.63, 25.6], [-4.71, 6.56, 28.44], [-2.38, 9.77, 29.92], [-4.62, 9.72, 27.57], [-2.41, 8.09, 27.75], [2.33, 3.53, 6.99], [0.0, 1.51, 7.23], [-6.98, 6.36, 7.33], [0.0, 4.94, 6.9], [-4.65, 13.04, 9.35], [2.33, 4.83, 9.48], [-0.0, 3.37, 9.32], [-6.98, 8.28, 9.32], [-6.98, 9.87, 11.68], [0.0, 1.65, 11.68], [-6.98, 6.58, 11.68], [0.0, 4.94, 11.68], [0.0, 6.58, 14.01], [2.33, 4.94, 14.01], [0.0, 3.29, 14.01], [-6.98, 8.23, 14.01], [2.33, 3.29, 16.34], [0.0, 1.65, 16.34], [-6.98, 6.58, 16.34], [0.0, 4.94, 16.34], [0.0, 0.0, 18.67], [2.33, 4.94, 18.67], [0.0, 3.29, 18.67], [-6.98, 8.23, 18.67], [2.33, 3.29, 20.99], [0.0, 1.65, 20.99], [-6.98, 6.58, 20.99], [0.0, 4.94, 20.99], [0.0, 0.0, 23.32], [2.33, 4.94, 23.32], [0.0, 3.29, 23.32], [-6.98, 8.23, 23.32], [2.35, 3.53, 25.91], [-0.13, 1.48, 25.89], [-6.97, 6.58, 25.72], [-0.04, 4.88, 25.62], [-0.2, 0.34, 29.07], [2.1, 6.53, 30.15], [-0.3, 3.29, 27.96], [-7.01, 8.32, 27.98], [-2.33, 3.53, 6.99], [0.0, 8.09, 7.23], [2.33, 6.36, 7.33], [-4.65, 4.94, 6.9], [0.0, 6.46, 9.35], [-2.33, 4.83, 9.48], [-4.66, 3.37, 9.32], [-2.33, 1.7, 9.32], [-2.33, 3.29, 11.68], [0.0, 8.23, 11.68], [2.33, 6.58, 11.68], [-4.65, 4.94, 11.68], [-4.65, 6.58, 14.01], [-2.33, 4.94, 14.01], [0.0, 9.87, 14.01], [2.33, 8.23, 14.01], [-2.33, 3.29, 16.34], [0.0, 8.23, 16.34], [2.33, 6.58, 16.34], [-4.65, 4.94, 16.34], [0.0, 6.58, 18.67], [-2.33, 4.94, 18.67], [0.0, 9.87, 18.67], [2.33, 8.23, 18.67], [-2.33, 3.29, 20.99], [0.0, 8.23, 20.99], [2.33, 6.58, 20.99], [-4.65, 4.94, 20.99], [0.0, 6.58, 23.32], [-2.33, 4.94, 23.32], [0.0, 9.87, 23.32], [2.33, 8.23, 23.32], [-2.45, 3.2, 25.69], [-0.08, 7.89, 25.87], [2.26, 6.51, 25.61], [-4.67, 4.98, 25.67], [-0.38, 7.31, 29.41], [-2.12, 5.19, 27.75], [-0.1, 9.73, 27.73], [2.14, 8.11, 27.9], [-3.53, 6.34, 49.14], [-6.88, 6.75, 48.54], [-7.01, 8.43, 49.02], [-5.11, 6.41, 48.72], [-8.06, 5.72, 48.89], [2.16, 4.33, 48.72], [-4.4, 9.77, 48.35], [-6.04, 9.65, 48.12], [-3.22, 8.77, 47.61], [-4.98, 6.39, 46.89], [-3.67, 11.25, 47.64], [-2.35, 10.13, 46.97], [-6.63, 6.7, 46.74], [-6.39, 9.39, 46.45], [-3.98, 7.7, 46.45], [0.29, 1.56, 46.45], [-4.82, 11.77, 46.35], [-0.86, 10.1, 46.05], [-7.34, 8.03, 45.94], [-5.57, 10.49, 45.4], [-3.81, 7.99, 44.77], [2.54, 4.69, 44.39], [-4.48, 9.57, 44.42], [-0.96, 10.5, 44.31], [-7.45, 7.99, 44.23], [-4.78, 6.78, 43.93], [-4.43, 5.06, 43.69], [-1.52, 9.18, 43.31], [-6.17, 7.53, 43.12], [-4.43, 10.0, 42.74], [-4.79, 11.72, 42.5], [-2.79, 9.64, 42.21], [-5.61, 8.85, 42.12], [0.17, 1.31, 42.01], [-6.77, 6.33, 41.99], [-8.47, 6.32, 41.62], [-5.55, 5.53, 41.01], [-2.66, 9.62, 40.47], [-5.47, 8.47, 40.43], [-4.7, 6.88, 40.23], [-4.33, 9.74, 39.94], [-4.02, 12.62, 39.92], [-1.69, 10.98, 39.93], [2.65, 4.81, 39.91], [-7.03, 8.53, 39.61], [-3.14, 6.82, 39.41], [-4.98, 11.26, 39.37], [-7.88, 7.18, 38.83], [-6.15, 4.67, 38.23], [0.21, 1.4, 37.86], [-6.81, 6.25, 37.84], [-3.29, 7.21, 37.73], [-5.12, 11.28, 37.64], [-2.46, 10.07, 37.34], [-2.1, 8.35, 37.1], [-3.85, 5.88, 36.72], [-3.84, 10.82, 36.54], [-6.76, 6.71, 36.16], [-7.11, 8.43, 35.92], [-5.12, 6.32, 35.61], [-3.26, 12.1, 35.49], [2.51, 4.63, 35.43], [-4.44, 9.62, 35.44], [-6.13, 9.64, 35.07], [-3.26, 8.82, 34.43], [-4.99, 6.34, 33.89], [-3.15, 11.73, 33.78], [-2.46, 10.1, 33.5], [-6.67, 6.45, 33.39], [-6.3, 9.35, 33.4], [-4.07, 7.72, 33.36], [0.35, 1.71, 33.15], [-4.66, 11.71, 32.88], [-1.28, 9.6, 32.28], [-7.27, 8.0, 32.94], [-5.58, 10.37, 32.18], [-3.8, 7.98, 31.67], [2.54, 4.89, 31.51], [-4.82, 9.28, 31.05], [-5.67, 4.03, 30.94], [-7.41, 8.07, 31.21], [-4.72, 6.8, 30.7], [-4.47, 5.13, 31.26], [-5.96, 8.07, 30.32], [1.12, 3.05, 49.14], [-2.22, 3.46, 48.54], [-2.36, 5.14, 49.02], [-0.46, 3.12, 48.72], [-3.41, 2.43, 48.89], [-2.49, 7.62, 48.72], [0.25, 6.48, 48.35], [-1.38, 6.36, 48.12], [1.44, 5.48, 47.61], [-0.33, 3.1, 46.89], [0.99, 7.96, 47.64], [2.3, 6.84, 46.97], [-1.98, 3.41, 46.74], [-1.73, 6.1, 46.45], [0.67, 4.41, 46.45], [-4.37, 4.85, 46.45], [-0.16, 8.48, 46.35], [3.8, 6.81, 46.05], [-2.68, 4.74, 45.94], [-0.92, 7.2, 45.4], [0.84, 4.7, 44.77], [-2.12, 7.98, 44.39], [0.18, 6.28, 44.42], [3.69, 7.21, 44.31], [-2.79, 4.7, 44.23], [-0.13, 3.49, 43.93], [0.23, 1.77, 43.69], [3.14, 5.88, 43.31], [-1.52, 4.24, 43.12], [0.22, 6.71, 42.74], [-0.13, 8.43, 42.5], [1.86, 6.35, 42.21], [-0.96, 5.56, 42.12], [-4.48, 4.6, 42.01], [-2.11, 3.04, 41.99], [-3.82, 3.02, 41.62], [-0.89, 2.24, 41.01], [2.0, 6.32, 40.47], [-0.82, 5.18, 40.43], [-0.04, 3.59, 40.23], [0.32, 6.45, 39.94], [0.64, 9.33, 39.92], [2.96, 7.69, 39.93], [-2.01, 8.1, 39.91], [-2.37, 5.24, 39.61], [1.51, 3.53, 39.41], [-0.33, 7.97, 39.37], [-3.23, 3.88, 38.83], [-1.49, 1.38, 38.23], [-4.44, 4.69, 37.86], [-2.16, 2.96, 37.84], [1.37, 3.92, 37.73], [-0.47, 7.99, 37.64], [2.2, 6.78, 37.34], [2.55, 5.06, 37.1], [0.81, 2.59, 36.72], [0.81, 7.53, 36.54], [-2.1, 3.42, 36.16], [-2.46, 5.14, 35.92], [-0.47, 3.04, 35.63], [1.4, 8.82, 35.49], [-2.16, 7.91, 35.42], [0.21, 6.34, 35.44], [-1.48, 6.34, 35.05], [1.41, 5.55, 34.45], [-0.35, 3.07, 33.91], [1.5, 8.46, 33.78], [2.2, 6.83, 33.51], [-2.02, 3.18, 33.38], [-1.64, 6.05, 33.37], [0.59, 4.45, 33.42], [-4.29, 5.02, 33.05], [-0.01, 8.46, 32.86], [3.41, 6.28, 32.32], [-2.6, 4.71, 32.83], [-0.9, 7.09, 32.19], [0.84, 4.71, 31.74], [-2.1, 8.17, 31.48], [-0.09, 6.05, 31.04], [-0.91, 0.67, 30.95], [-2.73, 4.79, 31.1], [-0.07, 3.51, 30.91], [0.18, 1.87, 31.36], [-1.23, 4.68, 30.16]], "largest_force_eV_per_A": 0.07}, "notes_on_the_results": {"warnings": ["The slab of Li₂AgSb carries a field, by which its levels are put 0.23 eV higher at the interface than in its middle. The values are less sure for that.", "Alone, the slab of Si₃N₄ has states deep in its gap, as a face that isn't fully reconstructed does. Its bare levels, the dipole and the work may therefore be far from a real surface's, and so may the line-up where the crystals hardly bond.", "The joined cell has next to no gap in r²SCAN, so the offsets depend on how the states there are filled.", "The joined cell has rearranged, moving an atom of Li in Li₂AgSb by 2.7 Å, and another search could end elsewhere.", "The crystals have begun to react or mix, and the values include that. These atoms have lost at least half of their shortest bonds to their own crystal, and are bonded to the other: 1 Li of Li₂AgSb (from Li to N) and 1 Li of Li₂AgSb (from Ag to N).", "Alone, the slab of Li₂AgSb has rearranged, moving an atom of Li by 2.0 Å. Its bare levels are that slab's, and the work is measured against it."]}, "run_times": ["structure search with the learned potential PET-MAD and D3 (288 atoms): 1,224 s on 16 vCPUs (Intel Xeon).", "r²SCAN+rVV10 potentials and edges of a bulk crystal in our DFT code, 2 runs (4 to 28 atoms): 6 to 8 s each on 16 vCPUs (AMD EPYC).", "HSE06 band edges of a bulk crystal in our DFT code, 2 runs (4 to 28 atoms): 9 to 12 s each on 16 vCPUs (AMD EPYC).", "r²SCAN+rVV10 relaxation of a slab in our DFT code, 5 runs (120 to 288 atoms): 88 to 1,074 s each on 16 vCPUs (AMD EPYC, Intel Xeon).", "r²SCAN+rVV10 single point of a slab in our DFT code, 5 runs (120 to 288 atoms): 78 to 1,545 s each on 16 vCPUs (AMD EPYC, Intel Xeon)."]}